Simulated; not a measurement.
{"material": "amorphous Si₇₃Sc₂₇ oxide", "family": "silicate, aluminate and oxynitride glasses", "design": {"Al": 0, "Mg": 0, "Sr": 0, "La": 0, "Y": 0, "Sc": 27, "Ta": 0, "Ti": 0, "nitrogen": 0}, "nominal_atomic_percent": {"Si": 25.48, "Sc": 9.42, "O": 65.1}, "method": "One small cell of this glass, which a learned potential quenched from the melt. r²SCAN in the DFT code relaxed the atoms without spin, in a cell whose volume the potential had set, and HSE06 was run on the result. A gap lies between a cell's highest filled and lowest empty levels at Γ, so tail and defect states count. The formation energy is from the elements' crystals and O₂ and N₂ molecules, with no correction. The quench is many orders of magnitude faster than any real melt's, and the glass has no hydrogen or pores, so a deposited film may be denser or lighter. This composition may crystallise or unmix when it is really melted.", "check_against_measurements": "None of these values has been checked against measurements.", "atoms_in_the_cell": {"O": 52, "Sc": 8, "Si": 20}, "shows_crystalline_order": false, "formation_energy_ev_per_atom": -3.088, "r2scan_gap_ev": 3.839, "hse06_gap_ev": 5.179, "relaxation": {"converged": true, "steps": 6, "energy_change_ev": -0.11, "largest_force_left_ev_per_angstrom": 0.038}, "structure_from_the_learned_potential": {"cubic_cell_side_angstrom": 10.456, "positions_angstrom": {"O": [[3.758, 0.828, 3.895], [1.576, 8.287, 0.766], [5.802, 1.723, 2.641], [5.125, 7.914, 4.577], [2.083, 3.443, 5.326], [6.986, 10.267, 7.675], [5.993, 5.955, 0.393], [7.646, 3.74, 0.509], [0.099, 8.593, 5.105], [7.804, 4.34, 6.615], [9.762, 5.897, 7.631], [0.236, 1.437, 4.189], [7.508, 3.13, 4.177], [3.831, 1.559, 6.603], [7.313, 0.606, 10.178], [8.541, 6.541, 5.345], [8.952, 0.999, 1.829], [5.945, 0.58, 5.363], [4.967, 3.0, 4.761], [9.847, 3.609, 5.251], [2.533, 1.084, 9.162], [4.381, 5.675, 5.896], [1.429, 6.48, 9.218], [8.336, 9.809, 5.415], [4.495, 8.145, 7.133], [5.103, 9.562, 2.455], [7.223, 6.673, 7.646], [3.554, 4.95, 0.445], [9.904, 1.371, 9.768], [9.924, 8.225, 2.445], [9.522, 6.287, 10.323], [3.795, 0.876, 1.122], [3.785, 7.369, 10.123], [4.887, 0.16, 9.185], [0.093, 4.145, 9.507], [0.555, 1.778, 6.752], [4.493, 2.738, 9.882], [4.712, 5.051, 8.487], [7.118, 7.994, 2.772], [4.553, 7.001, 2.214], [1.953, 8.746, 3.3], [0.206, 2.953, 1.963], [2.61, 7.44, 5.432], [8.209, 5.704, 1.934], [8.205, 1.728, 6.263], [2.187, 8.939, 8.684], [9.169, 9.344, 0.184], [1.961, 9.961, 5.886], [6.463, 8.52, 9.679], [0.854, 0.153, 1.99], [2.562, 3.743, 8.43], [5.9, 4.366, 2.516]], "Sc": [[3.629, 3.962, 6.514], [8.726, 8.052, 4.208], [8.465, 7.686, 0.972], [3.259, 10.076, 7.566], [10.32, 0.044, 5.818], [0.916, 2.324, 8.789], [5.576, 6.983, 8.543], [9.51, 4.243, 0.879]], "Si": [[5.501, 8.102, 3.01], [3.909, 1.237, 10.005], [1.721, 8.652, 4.902], [4.555, 1.425, 5.188], [10.416, 1.446, 2.451], [6.049, 3.086, 3.487], [6.916, 4.905, 1.336], [10.437, 5.744, 9.088], [4.602, 0.62, 2.497], [3.79, 4.15, 9.448], [0.893, 8.971, 2.068], [2.177, 7.809, 9.795], [8.331, 5.905, 6.798], [6.476, 10.056, 9.222], [4.408, 6.309, 0.772], [8.305, 3.234, 5.579], [8.886, 0.482, 0.218], [0.699, 2.679, 5.345], [4.206, 7.257, 5.763], [7.301, 0.341, 6.199]]}}, "structure_relaxed_by_dft": {"cubic_cell_side_angstrom": 10.456, "positions_angstrom": {"O": [[3.785, 0.826, 3.885], [1.557, 8.284, 0.767], [5.825, 1.713, 2.606], [5.114, 7.914, 4.568], [2.078, 3.469, 5.349], [6.981, 10.317, 7.675], [5.976, 5.923, 0.384], [7.651, 3.715, 0.501], [0.099, 8.616, 5.097], [7.782, 4.347, 6.565], [9.762, 5.86, 7.638], [0.241, 1.438, 4.203], [7.55, 3.141, 4.114], [3.864, 1.561, 6.589], [7.295, 0.613, 10.19], [8.542, 6.575, 5.371], [8.946, 0.991, 1.846], [5.955, 0.546, 5.327], [5.024, 2.984, 4.749], [9.856, 3.622, 5.25], [2.519, 1.101, 9.175], [4.385, 5.677, 5.914], [1.424, 6.496, 9.206], [8.36, 9.807, 5.452], [4.484, 8.151, 7.109], [5.131, 9.554, 2.44], [7.223, 6.635, 7.676], [3.516, 4.958, 0.451], [9.897, 1.349, 9.793], [9.944, 8.229, 2.466], [9.529, 6.275, 10.327], [3.787, 0.857, 1.125], [3.789, 7.358, 10.128], [4.867, 0.196, 9.174], [0.104, 4.145, 9.522], [0.557, 1.778, 6.757], [4.468, 2.762, 9.928], [4.692, 5.047, 8.477], [7.126, 7.985, 2.79], [4.549, 6.998, 2.213], [1.964, 8.764, 3.313], [0.206, 2.944, 1.973], [2.594, 7.417, 5.416], [8.203, 5.679, 1.918], [8.198, 1.74, 6.223], [2.22, 8.931, 8.699], [9.131, 9.341, 0.182], [1.973, 9.938, 5.899], [6.415, 8.544, 9.618], [0.855, 0.16, 1.98], [2.555, 3.736, 8.431], [5.892, 4.348, 2.487]], "Sc": [[3.617, 3.989, 6.556], [8.711, 8.07, 4.236], [8.528, 7.676, 1.0], [3.252, 10.098, 7.593], [10.329, 0.047, 5.809], [0.872, 2.327, 8.819], [5.572, 6.996, 8.519], [9.493, 4.251, 0.889]], "Si": [[5.51, 8.087, 3.006], [3.897, 1.259, 10.015], [1.72, 8.644, 4.906], [4.583, 1.429, 5.175], [10.409, 1.444, 2.45], [6.075, 3.073, 3.456], [6.918, 4.885, 1.318], [10.442, 5.737, 9.099], [4.623, 0.611, 2.487], [3.774, 4.164, 9.455], [0.911, 8.981, 2.079], [2.192, 7.799, 9.808], [8.331, 5.889, 6.813], [6.457, 10.089, 9.214], [4.402, 6.292, 0.777], [8.31, 3.239, 5.542], [8.862, 0.475, 0.247], [0.707, 2.687, 5.363], [4.187, 7.253, 5.749], [7.303, 0.356, 6.187]]}}, "run_times": ["a learned potential's quench at 7 K/ps in LAMMPS, 4 melts to a run, 4 runs (401 atoms): 3,679 to 5,238 s each on 4 vCPUs (AMD EPYC).", "a learned potential's quench of 6 small cells in LAMMPS (80 atoms): 275 s on 4 vCPUs (AMD EPYC).", "r²SCAN relaxation, 6 runs (78 to 83 atoms): 38 to 68 s each on 16 vCPUs (AMD EPYC).", "r²SCAN single point, 6 runs (78 to 83 atoms): 6 to 8 s each on 16 vCPUs (AMD EPYC).", "HSE06 single point, 6 runs (78 to 83 atoms): 12 to 23 s each on 16 vCPUs (AMD EPYC, Intel Xeon)."]}